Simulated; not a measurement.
{"series": "Ordered monolayers: R = butyl; bare W(110); 4.04 molecules per nm²", "what_changes": "the head", "about": "These values are gathered from the members' own records, and the series may have further members that aren't given here. A pair of members is compared in the methods that have both. The methods disagree on it if two put it in opposite orders, each by more than any stated margin, and it's otherwise too close to tell if one is within that margin. Signs are counted likewise. A percentage is null where the mean size is within the margin. Agreement between methods doesn't show that they're right.", "quantities": [{"quantity": "the energy of the equation, per molecule, in eV", "methods_and_checks": ["Plane-wave PAW DFT in VASP 6.6.1, at 0 K with no vibrations. rev-vdW-DF2 relaxed the structures, and r²SCAN+rVV10, optB88-vdW and BEEF-vdW are single points on those. These calculations missed our marks against measured monolayers, as their changes of work function are off by 69 to 87%, mostly too negative, and their energies are unchecked. A second, harder search of 55 random layers found a packing over 0.1 eV lower for 3 of them, by up to 0.3 eV (16%). It moved their changes of work function, which depend strongly on the packing, by about 0.14 eV (12%) on average, and by up to 1.6 eV."], "members": [{"member": "R–C≡CH → RCC* + ½ H₂", "rev-vdW-DF2": -3.95, "r²SCAN+rVV10": -4.29, "optB88-vdW": -3.86, "BEEF-vdW": -3.49}, {"member": "R–NH₂ → RNH₂*", "rev-vdW-DF2": -1.4, "r²SCAN+rVV10": -1.47, "optB88-vdW": -1.5, "BEEF-vdW": -1.02}, {"member": "R–OH → RO* + ½ H₂", "rev-vdW-DF2": -1.85, "r²SCAN+rVV10": -1.94, "optB88-vdW": -1.98, "BEEF-vdW": -1.49}, {"member": "R–PO(OH)₂ → RPO₃* + H₂", "rev-vdW-DF2": -3.63, "r²SCAN+rVV10": -3.82, "optB88-vdW": -3.86, "BEEF-vdW": -3.21}, {"member": "R–PO(OH)₂ → RPO₃H* + ½ H₂", "rev-vdW-DF2": -2.98, "r²SCAN+rVV10": -3.2, "optB88-vdW": -3.17, "BEEF-vdW": -2.41}, {"member": "R–SH → RS* + ½ H₂", "rev-vdW-DF2": -2.67, "r²SCAN+rVV10": -2.86, "optB88-vdW": -2.68, "BEEF-vdW": -2.32}, {"member": "R–SO₃H → RSO₃* + ½ H₂", "rev-vdW-DF2": -2.7, "r²SCAN+rVV10": -2.94, "optB88-vdW": -2.9, "BEEF-vdW": -2.3}], "agreement": {"margin": 0.1, "all methods": {"on_each_member's_sign": {"agree": 7, "disagree": 0}, "on_each_pair's_order": {"agree": 18, "disagree": 0, "too_close_to_tell": 3}}, "r²SCAN+rVV10 against rev-vdW-DF2": {"on_each_member's_sign": {"agree": 7, "disagree": 0}, "on_each_pair's_order": {"agree": 20, "disagree": 0, "too_close_to_tell": 1}, "mean_difference": -0.191, "mean_absolute_difference_as_percent_of_the_mean_size": 7.0, "mean_absolute_difference_in_changes_between_members_as_percent_of_their_mean_size": 9.9}, "optB88-vdW against rev-vdW-DF2": {"on_each_member's_sign": {"agree": 7, "disagree": 0}, "on_each_pair's_order": {"agree": 19, "disagree": 0, "too_close_to_tell": 2}, "mean_difference": -0.11, "mean_absolute_difference_as_percent_of_the_mean_size": 5.0, "mean_absolute_difference_in_changes_between_members_as_percent_of_their_mean_size": 12.4}, "BEEF-vdW against rev-vdW-DF2": {"on_each_member's_sign": {"agree": 7, "disagree": 0}, "on_each_pair's_order": {"agree": 19, "disagree": 0, "too_close_to_tell": 2}, "mean_difference": 0.42, "mean_absolute_difference_as_percent_of_the_mean_size": 15.3, "mean_absolute_difference_in_changes_between_members_as_percent_of_their_mean_size": 7.8}}}, {"quantity": "the change of work function, in eV", "methods_and_checks": ["Plane-wave PAW DFT in VASP 6.6.1, at 0 K with no vibrations. rev-vdW-DF2 relaxed the structures, and r²SCAN+rVV10, optB88-vdW and BEEF-vdW are single points on those. These calculations missed our marks against measured monolayers, as their changes of work function are off by 69 to 87%, mostly too negative, and their energies are unchecked. A second, harder search of 55 random layers found a packing over 0.1 eV lower for 3 of them, by up to 0.3 eV (16%). It moved their changes of work function, which depend strongly on the packing, by about 0.14 eV (12%) on average, and by up to 1.6 eV."], "members": [{"member": "R–C≡CH → RCC* + ½ H₂", "rev-vdW-DF2": -1.05, "r²SCAN+rVV10": -1.17, "optB88-vdW": -1.0, "BEEF-vdW": -0.96}, {"member": "R–NH₂ → RNH₂*", "rev-vdW-DF2": -2.71, "r²SCAN+rVV10": -2.87, "optB88-vdW": -2.71, "BEEF-vdW": -2.68}, {"member": "R–OH → RO* + ½ H₂", "rev-vdW-DF2": -2.2, "r²SCAN+rVV10": -2.31, "optB88-vdW": -2.17, "BEEF-vdW": -2.13}, {"member": "R–PO(OH)₂ → RPO₃* + H₂", "rev-vdW-DF2": -1.73, "r²SCAN+rVV10": -1.79, "optB88-vdW": -1.67, "BEEF-vdW": -1.59}, {"member": "R–PO(OH)₂ → RPO₃H* + ½ H₂", "rev-vdW-DF2": -2.96, "r²SCAN+rVV10": -3.09, "optB88-vdW": -2.93, "BEEF-vdW": -2.85}, {"member": "R–SH → RS* + ½ H₂", "rev-vdW-DF2": -2.17, "r²SCAN+rVV10": -2.29, "optB88-vdW": -2.13, "BEEF-vdW": -2.06}, {"member": "R–SO₃H → RSO₃* + ½ H₂", "rev-vdW-DF2": -3.32, "r²SCAN+rVV10": -3.47, "optB88-vdW": -3.28, "BEEF-vdW": -3.19}], "agreement": {"margin": 0.3, "all methods": {"on_each_member's_sign": {"agree": 7, "disagree": 0}, "on_each_pair's_order": {"agree": 19, "disagree": 0, "too_close_to_tell": 2}}, "r²SCAN+rVV10 against rev-vdW-DF2": {"on_each_member's_sign": {"agree": 7, "disagree": 0}, "on_each_pair's_order": {"agree": 19, "disagree": 0, "too_close_to_tell": 2}, "mean_difference": -0.121, "mean_absolute_difference_as_percent_of_the_mean_size": 5.3, "mean_absolute_difference_in_changes_between_members_as_percent_of_their_mean_size": 4.0}, "optB88-vdW against rev-vdW-DF2": {"on_each_member's_sign": {"agree": 7, "disagree": 0}, "on_each_pair's_order": {"agree": 19, "disagree": 0, "too_close_to_tell": 2}, "mean_difference": 0.0357, "mean_absolute_difference_as_percent_of_the_mean_size": 1.5, "mean_absolute_difference_in_changes_between_members_as_percent_of_their_mean_size": 2.3}, "BEEF-vdW against rev-vdW-DF2": {"on_each_member's_sign": {"agree": 7, "disagree": 0}, "on_each_pair's_order": {"agree": 19, "disagree": 0, "too_close_to_tell": 2}, "mean_difference": 0.0971, "mean_absolute_difference_as_percent_of_the_mean_size": 4.2, "mean_absolute_difference_in_changes_between_members_as_percent_of_their_mean_size": 4.8}}}]}